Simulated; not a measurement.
{"material": "Cmcm TiSi₂(010) on Fd-3m MgIn₂S₄(100)", "family": "metals on semiconductors and insulators", "design": {"substrate": "MgIn2S4", "film": "TiSi2 Cmcm", "fit": 1}, "method": "One abrupt interface between two stoichiometric slabs in vacuum, at 0 K, with the film strained to the substrate. Indices are on the axes of each space group's standard setting. Each crystal was relaxed beforehand in r²SCAN+rVV10 in VASP. The learned potential PET-MAD ranked its faces and endings, and with D3 chose the arrangement, and but for magnetic metals and some other magnets set the film's thinning and inner displacements and each slab's far face, which DFT holds as they are. r²SCAN+rVV10 in our DFT code (PAW, 480 eV, dipole correction) relaxed up to 6 Å on each side of the interface, and the same atoms of each slab alone, for up to three pairs of endings. The values are those of the pair with the highest work of separation less the cost of its two cuts, which is the potential's less what the bare slabs gain in DFT. A further search with PET-MAD and D3 then tried MgIn₂S₄(100) ending in a chessboard of its tetrahedral cations, which needs a doubled cell. Its best pair of endings was relaxed in the same way, with its next if that was within 0.5 J/m², unless the potential put them over 1.5 J/m² behind the first search's best. They're ranked against single points of the first search's leading pair on that build, whose relaxed bare film they use where they share it. In that ranking the cuts' costs are from the bare slabs' DFT energies, with the potential's allowance for one face of a slab having relaxed more than the other. Any lead of under 0.4 J/m² then counts as a tie. Band edges are those of the unstrained bulk crystals in HSE06, plus any spin–orbit shift, lined up by the atoms' potentials in each slab's middle, and followed to the interface along any field there. The spin–orbit shifts of MgIn₂S₄ are from r²SCAN in VASP.", "check_against_measurements": {"summary": "The barriers were compared with published measurements on 249 pairs, whatever face was measured and with a pair's two barriers related by its measured gap, and were 0.45 eV off for electrons and 0.53 for holes (root mean square), with the largest misses on wide gaps. Their differences between two substrates under one metal beat predicting none, though for electrons only narrowly without the gaps of over 5 eV, but those between two metals on one substrate didn't: they were 0.44 eV off against 0.38, though 70% of those measured at 0.2 eV or more had the right sign. The works were compared with those of 62 pairs, mostly from liquid drops on ceramics or glass and then raised by 28% (the median by which the solid metals' calculated surface energies exceed their liquids' measured surface tensions), and were 0.76 J/m² too high on average, most of all on nitrides, SiC and diamond, and their differences were worse than predicting none (1.04 against 0.54 J/m²). The dipole is unchecked. Where two metals' barriers were calculated to differ by 0.65 eV or more, the measured difference was typically a third of that, so a ranking of metals is the calculation's, and may not hold in real contacts. The 25 electron barriers that were calculated at 0.6 eV or less, with 1.5 eV or more for holes, were 0.5 eV too low on average. About a fifth of the library was added after this comparison: most of its magnets, ordered alloys and semimetals, every crystal of over 24 atoms, and those with Pr, Nd or a noble gas. Eleven electron barriers with those metals, seven of them Cr's, were then 0.77 eV off, or 0.43 without Cr on BN, which was 2.2 eV too low. Three more were stopped unfinished.", "properties": {"electron barrier": {"bar": "missed, with an error in a change of substrate of 0.63 eV, against a bar of 0.40 and 1.31 for predicting no change", "least_change_taken_as_resolved": "0.65 eV"}, "hole barrier": {"bar": "missed, with an error in a change of substrate of 0.80 eV, against a bar of 0.40 and 1.71 for predicting no change", "least_change_taken_as_resolved": "0.8 eV"}}, "failed": {"a barrier's change between two metals on one substrate": "an error of 0.44 eV, against a bar of 0.40 and 0.38 for predicting no change", "work of separation": "an error in a change of 1.04 J/m², against a bar of 0.45 and 0.54 for predicting no change"}}, "known_limit": "Against measurements of liquid metals on crystals with a gap, this method's works of separation did worse than predicting no change. They are those of ideal, clean faces, and can be many times the measured ones, above all on diamond, SiC and nitrides. Our DFT code often warns that a k-mesh, which is shifted off Γ, lacks the crystal's symmetry. For 107 bulk crystals with that warning, the HSE06 gaps were within 0.1 eV of VASP's. Its effect on the slabs is untested.", "warnings": ["Nothing tests how far the two crystals would react in time, or whether this interface could be grown. Other faces, endings or oxygen contents can give very different values."], "caution": "Some of these results are doubtful; see the notes after them.", "substrate": {"formula": "MgIn2S4", "space_group": "Fd-3m", "lattice_lengths_A": [10.764, 10.764, 10.764], "face": "(100)", "cells_in_the_ending": 2, "outer_planes_before_relaxing": "Mg, In₄S₈ at 1.3 Å, Mg₂ at 2.7 Å", "on_the_relaxed_bare_face": "each element's outermost atom lies at a depth of 0.0 Å for S, 0.3 Å for Mg and 0.5 Å for In", "hse06_gap_eV": 2.73, "r2scan_rvv10_gap_without_spin_orbit_coupling_eV": 2.17, "spin_orbit_coupling_included": true, "bare_ionisation_energy_eV": 6.88, "bare_electron_affinity_eV": 4.15}, "film": {"formula": "TiSi2", "space_group": "Cmcm", "lattice_lengths_A": [3.522, 13.501, 3.563], "face": "(010)", "cells_in_the_ending": 1, "outer_planes_before_relaxing": "Ti, Si at 0.6 Å, Si at 2.2 Å, Ti at 2.8 Å", "on_the_relaxed_bare_face": "each element's outermost atom lies at a depth of 0.0 Å for Ti and 0.1 Å for Si", "note": "The lattice lengths are the unstrained crystal's, and the bare levels the strained film's.", "bare_work_function_eV": null}, "fit": "9 cells of TiSi₂(010) on 2 of MgIn₂S₄(100), with [001] along [001], in 115.9 Å² and 206 atoms; the film is strained by +1.9% and +0.7% in the plane and −0.6% along its normal", "values": {"electron_barrier_eV": 0.09, "hole_barrier_eV": 2.63, "work_of_separation_J_per_m2": null, "shortest_distance_across_A": 2.48, "interface_dipole_eV": null}, "standard_errors": {"electron_barrier_eV": 0.2, "hole_barrier_eV": 0.2, "interface_dipole_eV": null}, "definitions": {"electron_barrier_eV": "The substrate's conduction edge less the Fermi level.", "hole_barrier_eV": "The Fermi level less the substrate's valence edge.", "work_of_separation_J_per_m2": "The energy to part the interface into two relaxed slabs, with the film still strained.", "shortest_distance_across_A": "The shortest distance between an atom of the substrate and one of the film.", "interface_dipole_eV": "How far joining raises the film's levels against the substrate's, from where a common vacuum level puts them.", "standard_errors": "Rough allowances for tied endings, a field in a slab, charge in r²SCAN's bands or a semimetal's gap on the k-mesh. They aren't statistical, and leave out the method's own error."}, "search": ["MgIn₂S₄(100) is made neutral by a partly filled outer plane, and ends, before relaxing and in 2 cells of its face, in Mg, In₄S₈ at 1.3 Å, Mg₂ at 2.7 Å", "TiSi₂ ends, before relaxing and in one cell of its face, in Ti, Si at 0.6 Å, Si at 2.2 Å, Ti at 2.8 Å"], "other_endings": null, "bonding": "shortest distance across 2.48 Å (Ti–S, the film's atom first); contacts within 1.17 times their covalent radii and 0.7 Å of both atoms' shortest: Ti–S 12.1 per nm² at 2.48–2.85 Å, Ti–In 5.2 per nm² at 2.70–3.07 Å, Si–Mg 0.9 per nm² at 2.84 Å, Si–In 0.9 per nm² at 2.94 Å, Ti–Mg 2.6 per nm² at 3.16–3.33 Å", "structure": {"cell_A": [[7.612, 7.612, 0.0], [-7.612, 7.612, 0.0], [0.0, 0.0, 43.2]], "symbols": "Mg S S S S In In In In S S S S Mg Mg S S S S In In In In S S S S Mg Mg S S S S In In In In S S S S Mg Mg S S S S In In In In S S S S Mg Mg S S S S In In In In S S S S Mg Mg S S S S In In In In S S S S Mg Mg S S S S In In In In S S S S Mg Si Si Ti Si Si Ti Si Si Ti Si Si Ti Si Si Ti Si Si Ti Si Si Ti Si Si Ti Si Si Ti Si Si Ti Si Si Ti Si Si Ti Si Si Ti Si Si Ti Si Si Ti Si Si Ti Si Si Ti Si Si Ti Si Si Ti Si Si Ti Si Si Ti Si Si Ti Si Si Ti Si Si Ti Si Si Ti Si Si Ti Si Si Ti Si Si Ti Si Si Ti Si Si Ti Si Si Ti Si Si Ti Si Si Ti Si Si Ti Si Si Ti Si Si Ti", "substrate_atoms": 98, "positions_from_the_learned_potential_A": [[-2.39, 3.82, 6.93], [-0.03, 9.23, 6.64], [-0.03, 13.6, 6.64], [-0.22, 1.94, 6.7], [-0.24, 5.66, 6.7], [5.69, 7.64, 7.13], [1.66, 7.45, 7.15], [-1.93, 7.58, 7.13], [-5.95, 7.76, 7.14], [-3.82, 5.8, 6.94], [3.81, 9.44, 6.94], [3.69, 5.95, 6.92], [-3.92, 9.28, 6.93], [0.02, 11.42, 7.98], [0.21, 3.8, 8.25], [1.99, 7.58, 9.64], [-2.05, 7.59, 9.66], [-5.62, 7.64, 9.64], [5.56, 7.64, 9.66], [3.74, 9.52, 9.55], [3.86, 5.69, 9.52], [-3.75, 9.53, 9.52], [-3.88, 5.71, 9.55], [-1.95, 11.42, 9.58], [1.97, 11.42, 9.62], [-1.99, 3.81, 9.54], [2.09, 3.81, 9.69], [-0.02, 7.62, 10.99], [7.59, 7.61, 10.99], [-3.81, 5.61, 12.19], [-3.81, 9.62, 12.19], [3.81, 5.61, 12.19], [3.81, 9.62, 12.19], [1.9, 3.81, 12.26], [-1.9, 3.81, 12.26], [1.9, 11.42, 12.26], [-1.9, 11.42, 12.26], [-0.0, 9.62, 12.34], [-0.0, 5.61, 12.34], [-0.0, 2.01, 12.34], [-0.0, 13.22, 12.34], [-3.81, 7.61, 13.61], [3.81, 7.61, 13.61], [-1.8, 3.81, 14.88], [1.8, 11.42, 14.88], [-1.8, 11.42, 14.88], [1.8, 3.81, 14.88], [0.0, 5.71, 14.95], [0.0, 1.9, 14.95], [-0.0, 13.32, 14.95], [-0.0, 9.51, 14.95], [-5.81, 7.61, 15.03], [-1.8, 7.61, 15.03], [1.8, 7.61, 15.03], [5.81, 7.61, 15.03], [3.81, 11.42, 16.3], [3.81, 3.81, 16.3], [0.0, 9.41, 17.57], [0.0, 13.42, 17.57], [0.0, 1.8, 17.57], [0.0, 5.81, 17.57], [5.71, 7.61, 17.65], [1.9, 7.61, 17.65], [-1.9, 7.61, 17.65], [-5.71, 7.61, 17.65], [-3.81, 5.81, 17.72], [3.81, 9.41, 17.72], [3.81, 5.81, 17.72], [-3.81, 9.41, 17.72], [-0.05, 11.42, 18.95], [-0.01, 3.8, 18.98], [2.11, 7.61, 20.19], [-2.01, 7.58, 20.31], [-5.54, 7.62, 20.25], [5.57, 7.65, 20.26], [3.77, 9.58, 20.26], [3.86, 5.7, 20.33], [-3.81, 9.55, 20.37], [-3.85, 5.67, 20.34], [-1.98, 11.41, 20.5], [1.91, 11.44, 20.45], [-2.05, 3.82, 20.45], [2.01, 3.86, 20.51], [0.16, 7.45, 21.43], [0.03, 0.05, 21.49], [-3.91, 5.81, 23.18], [-3.83, 9.27, 23.14], [3.83, 5.98, 23.17], [3.48, 9.4, 22.94], [1.76, 3.86, 23.06], [-2.05, 3.34, 23.01], [1.58, 11.25, 22.99], [-1.89, 11.81, 23.06], [-0.27, 9.02, 23.23], [-0.26, 5.83, 23.19], [0.07, 1.95, 22.95], [-0.46, 13.92, 23.4], [-2.22, 7.48, 22.93], [-0.82, 11.24, 36.56], [1.72, 11.24, 36.55], [0.45, 9.97, 34.54], [0.45, 12.51, 34.07], [1.72, 8.71, 32.45], [1.72, 11.24, 31.86], [0.45, 9.98, 29.91], [0.45, 12.52, 29.88], [-0.83, 11.25, 27.94], [1.73, 11.26, 27.34], [0.49, 9.99, 25.74], [3.03, 9.95, 25.3], [-5.9, 6.17, 36.56], [-3.35, 6.16, 36.55], [-4.62, 4.9, 34.54], [-4.63, 7.44, 34.07], [-3.36, 3.63, 32.45], [-3.36, 6.17, 31.86], [-4.63, 4.9, 29.91], [-4.62, 7.44, 29.88], [-5.9, 6.18, 27.93], [-3.39, 6.16, 27.29], [-4.65, 4.9, 25.7], [-2.1, 5.0, 25.11], [-3.36, 8.7, 36.56], [-0.82, 8.7, 36.55], [-2.09, 7.43, 34.54], [-2.09, 9.97, 34.07], [-0.82, 6.17, 32.45], [-0.82, 8.71, 31.86], [-2.09, 7.44, 29.91], [-2.09, 9.97, 29.89], [-3.34, 8.69, 27.91], [-0.8, 8.73, 27.3], [-2.11, 7.46, 25.82], [0.36, 7.44, 25.11], [1.71, 8.7, 36.56], [4.26, 8.7, 36.55], [2.99, 7.43, 34.54], [2.99, 9.97, 34.07], [4.26, 6.17, 32.45], [4.25, 8.71, 31.86], [2.99, 7.44, 29.91], [2.99, 9.97, 29.88], [1.71, 8.7, 27.94], [4.26, 8.68, 27.33], [2.93, 7.46, 25.73], [5.53, 7.26, 25.12], [-3.36, 3.63, 36.56], [-0.82, 3.63, 36.55], [-2.09, 2.36, 34.54], [-2.09, 4.9, 34.07], [-0.82, 1.1, 32.45], [-0.82, 3.63, 31.86], [-2.09, 2.36, 29.91], [-2.09, 4.9, 29.88], [-3.34, 3.63, 27.92], [-0.83, 3.64, 27.35], [-2.07, 2.33, 25.77], [0.45, 2.33, 25.32], [-0.82, 6.17, 36.56], [1.72, 6.16, 36.55], [0.45, 4.9, 34.54], [0.45, 7.44, 34.07], [1.72, 3.63, 32.45], [1.72, 6.17, 31.86], [0.44, 4.91, 29.91], [0.45, 7.44, 29.88], [-0.84, 6.19, 27.91], [1.7, 6.19, 27.36], [0.47, 4.88, 25.77], [3.03, 4.94, 25.29], [4.25, 6.17, 36.56], [-0.82, 13.78, 36.55], [-2.09, 12.51, 34.54], [5.52, 7.44, 34.07], [-0.82, 11.24, 32.45], [-0.82, 13.78, 31.86], [-2.08, 12.51, 29.92], [5.52, 7.43, 29.88], [4.26, 6.16, 27.93], [-0.81, 13.8, 27.31], [-2.09, 12.42, 25.87], [0.42, 12.51, 25.22], [-0.82, 1.09, 36.56], [-5.89, 8.7, 36.55], [-7.16, 7.43, 34.54], [0.45, 2.36, 34.07], [-5.89, 6.17, 32.45], [-5.89, 8.71, 31.86], [-7.16, 7.44, 29.91], [0.45, 2.37, 29.88], [-0.83, 1.08, 27.94], [-5.87, 8.7, 27.35], [-7.1, 7.44, 25.74], [-4.56, 7.47, 25.06], [1.71, 3.63, 36.56], [-3.35, 11.24, 36.55], [-4.62, 9.97, 34.54], [2.99, 4.9, 34.07], [-3.36, 8.71, 32.45], [-3.36, 11.24, 31.86], [-4.62, 9.97, 29.91], [2.98, 4.9, 29.88], [1.71, 3.64, 27.93], [-3.38, 11.21, 27.41], [-4.62, 10.0, 25.75], [-2.06, 9.91, 25.06]], "relaxed_positions_A": [[-2.39, 3.82, 6.93], [-0.03, 9.23, 6.64], [-0.03, 13.6, 6.64], [-0.22, 1.94, 6.7], [-0.24, 5.66, 6.7], [5.69, 7.64, 7.13], [1.66, 7.45, 7.15], [-1.93, 7.58, 7.13], [-5.95, 7.76, 7.14], [-3.82, 5.8, 6.94], [3.81, 9.44, 6.94], [3.69, 5.95, 6.92], [-3.92, 9.28, 6.93], [0.02, 11.42, 7.98], [0.21, 3.8, 8.25], [1.99, 7.58, 9.64], [-2.05, 7.59, 9.66], [-5.62, 7.64, 9.64], [5.56, 7.64, 9.66], [3.74, 9.52, 9.55], [3.86, 5.69, 9.52], [-3.75, 9.53, 9.52], [-3.88, 5.71, 9.55], [-1.95, 11.42, 9.58], [1.97, 11.42, 9.62], [-1.99, 3.81, 9.54], [2.09, 3.81, 9.69], [-0.02, 7.62, 10.99], [7.59, 7.61, 10.99], [-3.81, 5.61, 12.19], [-3.81, 9.62, 12.19], [3.81, 5.61, 12.19], [3.81, 9.62, 12.19], [1.9, 3.81, 12.26], [-1.9, 3.81, 12.26], [1.9, 11.42, 12.26], [-1.9, 11.42, 12.26], [0.0, 9.62, 12.34], [0.0, 5.61, 12.34], [0.0, 2.01, 12.34], [0.0, 13.22, 12.34], [-3.81, 7.61, 13.61], [3.81, 7.61, 13.61], [-1.8, 3.81, 14.88], [1.8, 11.42, 14.88], [-1.8, 11.42, 14.88], [1.8, 3.81, 14.88], [0.0, 5.71, 14.95], [0.0, 1.9, 14.95], [0.0, 13.32, 14.95], [0.0, 9.51, 14.95], [-5.81, 7.61, 15.03], [-1.8, 7.61, 15.03], [1.8, 7.61, 15.03], [5.81, 7.61, 15.03], [3.81, 11.42, 16.3], [3.81, 3.81, 16.3], [0.0, 9.41, 17.57], [0.0, 13.42, 17.57], [0.0, 1.8, 17.57], [0.0, 5.81, 17.57], [5.71, 7.61, 17.65], [1.9, 7.61, 17.65], [-1.9, 7.61, 17.65], [-5.71, 7.61, 17.65], [-3.81, 5.81, 17.72], [3.81, 9.41, 17.72], [3.81, 5.81, 17.72], [-3.81, 9.41, 17.72], [-0.04, 11.42, 18.97], [0.0, 3.81, 19.01], [2.09, 7.61, 20.19], [-1.99, 7.59, 20.28], [-5.57, 7.61, 20.23], [5.59, 7.67, 20.24], [3.77, 9.58, 20.29], [3.87, 5.73, 20.39], [-3.82, 9.53, 20.42], [-3.83, 5.7, 20.39], [-1.99, 11.41, 20.47], [1.92, 11.45, 20.45], [-2.05, 3.83, 20.43], [2.02, 3.9, 20.48], [0.16, 7.46, 21.47], [0.03, 0.02, 21.53], [-3.93, 5.78, 23.13], [-3.88, 9.26, 23.12], [3.89, 6.02, 23.16], [3.54, 9.36, 22.93], [1.73, 3.89, 23.04], [-2.05, 3.33, 23.0], [1.63, 11.25, 23.02], [-1.91, 11.74, 23.04], [-0.28, 9.05, 23.21], [-0.29, 5.83, 23.2], [0.07, 1.95, 22.93], [-0.44, 13.81, 23.37], [-2.23, 7.49, 22.98], [-0.82, 11.25, 36.59], [1.72, 11.24, 36.57], [0.45, 9.98, 34.57], [0.45, 12.51, 34.1], [1.72, 8.71, 32.48], [1.72, 11.25, 31.88], [0.45, 9.98, 29.93], [0.45, 12.52, 29.92], [-0.83, 11.26, 27.96], [1.73, 11.25, 27.39], [0.48, 10.0, 25.78], [3.01, 9.97, 25.33], [-5.89, 6.17, 36.59], [-3.35, 6.17, 36.57], [-4.62, 4.9, 34.57], [-4.62, 7.44, 34.1], [-3.35, 3.64, 32.48], [-3.35, 6.17, 31.88], [-4.63, 4.9, 29.92], [-4.63, 7.44, 29.92], [-5.9, 6.19, 27.94], [-3.38, 6.17, 27.32], [-4.64, 4.9, 25.76], [-2.08, 4.98, 25.15], [-3.36, 8.71, 36.59], [-0.81, 8.71, 36.57], [-2.09, 7.44, 34.57], [-2.09, 9.98, 34.1], [-0.82, 6.17, 32.48], [-0.82, 8.71, 31.88], [-2.08, 7.44, 29.92], [-2.08, 9.98, 29.92], [-3.34, 8.7, 27.93], [-0.8, 8.73, 27.32], [-2.11, 7.47, 25.82], [0.39, 7.47, 25.12], [1.72, 8.71, 36.59], [4.26, 8.71, 36.57], [2.99, 7.44, 34.57], [2.99, 9.98, 34.1], [4.26, 6.17, 32.48], [4.26, 8.71, 31.88], [2.99, 7.44, 29.94], [2.99, 9.98, 29.92], [1.73, 8.7, 27.95], [4.26, 8.69, 27.36], [2.93, 7.47, 25.76], [5.51, 7.27, 25.08], [-3.36, 3.64, 36.59], [-0.81, 3.63, 36.57], [-2.09, 2.36, 34.57], [-2.09, 4.9, 34.1], [-0.82, 1.1, 32.48], [-0.82, 3.64, 31.88], [-2.09, 2.36, 29.94], [-2.09, 4.9, 29.91], [-3.34, 3.62, 27.94], [-0.83, 3.63, 27.36], [-2.08, 2.34, 25.8], [0.45, 2.33, 25.35], [-0.82, 6.17, 36.59], [1.72, 6.17, 36.57], [0.45, 4.9, 34.57], [0.45, 7.44, 34.1], [1.72, 3.64, 32.48], [1.72, 6.17, 31.88], [0.44, 4.91, 29.93], [0.45, 7.45, 29.91], [-0.84, 6.18, 27.92], [1.71, 6.19, 27.36], [0.47, 4.89, 25.81], [3.04, 4.96, 25.26], [4.25, 6.17, 36.59], [-0.81, 13.78, 36.57], [-2.09, 12.51, 34.57], [5.53, 7.44, 34.1], [-0.82, 11.25, 32.48], [-0.82, 13.79, 31.88], [-2.08, 12.52, 29.94], [5.53, 7.44, 29.92], [4.25, 6.17, 27.94], [-0.81, 13.82, 27.33], [-2.08, 12.44, 25.89], [0.44, 12.51, 25.29], [-0.82, 1.1, 36.59], [-5.89, 8.71, 36.57], [-7.16, 7.44, 34.57], [0.45, 2.37, 34.1], [-5.89, 6.17, 32.48], [-5.89, 8.71, 31.88], [-7.16, 7.45, 29.94], [0.45, 2.36, 29.92], [-0.82, 1.09, 27.97], [-5.88, 8.71, 27.35], [-7.12, 7.45, 25.74], [-4.58, 7.48, 25.09], [1.72, 3.64, 36.59], [-3.35, 11.24, 36.57], [-4.62, 9.98, 34.57], [2.99, 4.9, 34.1], [-3.35, 8.71, 32.48], [-3.35, 11.25, 31.88], [-4.62, 9.97, 29.93], [2.99, 4.9, 29.92], [1.72, 3.64, 27.94], [-3.36, 11.23, 27.41], [-4.62, 10.0, 25.77], [-2.08, 9.94, 25.12]], "largest_force_eV_per_A": 0.028}, "notes_on_the_results": {"warnings": ["MgIn₂S₄'s bare levels, and so the dipole, are those of its partly filled plane, and may be far from a real surface's. So may the line-up, where the crystals hardly bond.", "The Fermi level has reached r²SCAN's own conduction band, whose carriers hold it back, so the barriers are less sure. The edges are read just behind the relaxed atoms.", "The joined cell has rearranged, moving an atom of Mg in MgIn₂S₄ by 2.1 Å, and another search could end elsewhere.", "Alone, the slab of MgIn₂S₄ has rearranged, moving an atom of Mg by 2.0 Å. Its bare levels are that slab's, and the work is measured against it.", "The comparison with measurements was made on an earlier build than this pair's runs, and wasn't repeated on theirs."], "why_null": "Values of other_endings, bare_work_function_eV, work_of_separation_J_per_m2 and interface_dipole_eV that aren't known to be sound are left out."}, "run_times": ["structure search with the learned potential PET-MAD and D3 (206 atoms): 520 s on 16 vCPUs (AMD EPYC).", "r²SCAN+rVV10 potentials and edges of a bulk crystal in our DFT code (14 atoms): 9 s on 16 vCPUs (AMD EPYC).", "HSE06 band edges of a bulk crystal in our DFT code (14 atoms): 21 s on 16 vCPUs (Intel Xeon).", "r²SCAN+rVV10 relaxation of a slab in our DFT code, 7 runs (98 to 206 atoms): 75 to 734 s each on 16 vCPUs (AMD EPYC, Intel Xeon).", "r²SCAN+rVV10 single point of a slab in our DFT code, 3 runs (206 atoms): 364 to 420 s each on 60 vCPUs (Intel Xeon).", "r²SCAN+rVV10 single point of a slab in our DFT code, 4 runs (98 to 108 atoms): 56 to 183 s each on 16 vCPUs (Intel Xeon).", "structure search with the learned potential PET-MAD and D3 (206 atoms): 569 s on 16 vCPUs (AMD EPYC).", "r²SCAN+rVV10 single point of a slab in our DFT code, 2 runs (206 atoms): 180 to 222 s each on 32 vCPUs (AMD EPYC, Intel Xeon).", "r²SCAN+rVV10 single point of a slab in our DFT code, 2 runs (98 atoms): 62 to 167 s each on 16 vCPUs (AMD EPYC, Intel Xeon).", "r²SCAN+rVV10 single point of a slab in our DFT code (108 atoms): 60 s on 8 vCPUs (Intel Xeon).", "potentials and band edges of a bulk crystal in our DFT code, in r²SCAN+rVV10 (14 atoms): 5 s on 16 vCPUs (AMD EPYC).", "r²SCAN+rVV10 relaxation of a slab in our DFT code (206 atoms): 383 s on 16 vCPUs (Intel Xeon).", "r²SCAN+rVV10 relaxation of a slab in our DFT code (98 atoms): 62 s on 8 vCPUs (AMD EPYC).", "energies of bare slabs, with their faces cut and relaxed, in the learned potential PET-MAD with D3 (98 atoms): 58 s on 4 vCPUs (Intel Xeon).", "HSE06 band edges of MgIn₂S₄, at listed points and over the zone, in our DFT code (14 atoms): 29 s on 16 vCPUs (Intel Xeon)."]}